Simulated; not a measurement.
{"formula": "Rb4PoO", "space_group": "Cmcm", "property": "orbital make-up of the electronic states", "method": {"name": "r²SCAN+rVV10, with Löwdin's projections of the states", "program": "our DFT code", "known_error": "In our tests on 61 crystals, our DFT code and VASP agreed within 0.05 eV on a centre and 1 point on a share nine times in ten, but another choice of orbitals often changes a share by 10 to 60% of itself, and typically moves a centre by 0.1 eV, or by 0.3 for an early metal's d and 0.7 for a metal's p."}, "notes": ["Our DFT code projects the states on free atoms' orbitals, made orthogonal by Löwdin's method, and our own script averages over energy, so counts and shares are approximate.", "A shell's centre is the mean energy of the middle 80% of its filled states, over all its element's atoms, and its marks are the means around their 10% and 90% points. Its count includes its share of the bonds, so a formally empty shell has one too.", "What a shell has below the lowest energy that is counted, as in the 2s bands of N, O and F, is left out, so its count can be short.", "Energies are from the valence-band top, and states are counted down to −12 eV, or −17 for Rb 4p. A shell may have gaps between its marks, so its centre is a mean and needn't be a level. Weight in a distant band can pull a mark far out, and the centre too.", "The shares of the highest filled and the lowest empty state are means over any states that are degenerate with them. Those within 0.3 eV can differ, since a flatter band nearby can outweigh that state.", "These states are calculated without spin–orbit coupling, which would split Po 6p and Rb 4p.", "The remaining notes are on the crystal's structure and ground state.", "Nearly all the compounds of Po from which the hull is built are copies of like elements' compounds, so a missing competing phase is likelier than usual."], "caution": "Some of these results are doubtful; see the notes after them.", "structure": {"cell": {"a": 5.75, "b": 19.111, "c": 7.939}, "sites": [["Rb", "4a", 0, 0, 0], ["Rb", "4c", 0, 0.4203, 0.25], ["Rb", "8f", 0, 0.1899, 0.5074], ["Po", "4c", 0, 0.6229, 0.25], ["O", "4c", 0, 0.8975, 0.25]], "relaxed_in": "r²SCAN+rVV10", "starting_structure": "a guess, made by putting other elements into another crystal's structure, with its cell estimated from like compounds, by learned potentials and a fit to DFT's volumes"}, "values": {"filled_shells": {"Rb 4p": {"electrons_per_atom": 6.0, "centre_eV": -11.43, "lower_mark_eV": -11.9, "upper_mark_eV": -10.9}, "Po 6p": {"electrons_per_atom": 5.3, "centre_eV": -1.21, "lower_mark_eV": -1.5, "upper_mark_eV": -0.9}, "O 2p": {"electrons_per_atom": 5.4, "centre_eV": -0.34, "lower_mark_eV": -0.7, "upper_mark_eV": -0.1}}, "shares_within_0.3_eV_of_the_valence_band_top_percent": {"O 2p": 90, "Po 6p": 2, "the rest": 9}, "shares_within_0.3_eV_of_the_conduction_band_bottom_percent": {"Po 6p": 4, "O 2p": 3, "the rest": 92}, "shares_of_the_highest_filled_state_percent": {"O 2p": 90, "Po 6p": 3, "the rest": 7}, "shares_of_the_lowest_empty_state_percent": {"O 2p": 2, "Po 6p": 1, "the rest": 98}}, "ground_state": {"method": "r²SCAN+rVV10", "program": "our DFT code", "energy_above_hull_meV_per_atom": 16, "magnetic_order": "none"}, "notes_on_the_results": {"notes": ["The highest energy at which Rb 4p holds most of the states is −10.73 eV, and the next band begins 9.05 eV above that.", "The rest of the states lies in shells that aren't named, such as most elements' outer s, or in no orbital, as between the atoms. At the conduction-band bottom it is so large that the named shells are a poor description. Most metals' empty p shells aren't projected on, so their neighbours' counts and shares take in part of that weight.", "The remaining notes are on the crystal's structure and ground state.", "Spin–orbit coupling narrows the gap in r²SCAN+rVV10 little, if at all. In our tests on such compounds of Pb, Bi or Po, that gap was typically 20 to 30% narrower than HSE06's, which may itself be too wide."]}, "run_times": {"this_property": ["Our DFT code, r²SCAN+rVV10 single point with density of states (12 atoms, 100 k-points, 700-point k-mesh for the density of states): 51 s on 16 vCPUs (Intel Xeon)."]}}